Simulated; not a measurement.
{"series": "On surfaces of AlF₃, a metal atom takes 1 TMEDA", "what_changes": "the face or the site", "about": "These values are gathered from the members' own records, and the series may have further members that aren't given here. A pair of members is compared in the methods that have both. The methods disagree on it if two put it in opposite orders, each by more than any stated margin, and it's otherwise too close to tell if one is within that margin. Signs are counted likewise. A percentage is null where the mean size is within the margin. Agreement between methods doesn't show that they're right.", "quantities": [{"quantity": "the energy to take up the last ligand, in eV", "methods_and_checks": ["A model of a step in thermal atomic layer etching. Materials and reagents are varied systematically, so this pair needn't be a known or workable etch. Each value is the energy of its equation's right side less the left, so a large positive one is a very unfavourable step. What isn't in square brackets is a gas. Each gas is the one written molecule, though some would condense or form dimers, as those of Al and Ga do strongly. Plane-wave PAW DFT, with no zero-point terms. Learned potentials proposed the structures, r²SCAN+rVV10 converged them, and any other method is a single point on those. RPBE has no dispersion term, so can put a state that dispersion binds, as it does a large adsorbed molecule, far too high. This sort of step hasn't been checked against measurements on surfaces. With two or more ligands on the atom, one search alone can miss a far lower form. "], "members": [{"member": "amorphous AlF₃", "note": "[surface] + TMEDA → [Al with 1 TMEDA]. With 1 TMEDA, 1 of the surface's own F has gone to a new site, and that state's energy includes this, on which the methods can differ much. TMEDA is tetramethylethylenediamine. By a learned potential, the surface with 1 TMEDA on its Al atom is metastable by about 0.2 eV. Its own record lists a doubt.", "r²SCAN+rVV10": -2.47, "HSE06-D3(BJ)": -2.31, "rev-vdW-DF2": -2.18, "RPBE": -0.72, "ωB97M-V": -2.53}, {"member": "α-AlF₃(01-12) at its fivefold site", "note": "[surface] + TMEDA → [Al with 1 TMEDA]. With 1 TMEDA, 1 of the surface's own F has gone to a new site, and that state's energy includes this, on which the methods can differ much. TMEDA is tetramethylethylenediamine.", "r²SCAN+rVV10": -3.02, "HSE06-D3(BJ)": -2.68, "rev-vdW-DF2": -2.5, "RPBE": -0.26, "ωB97M-V": -3.02}, {"member": "α-AlF₃(01-12) at its sixfold site", "note": "[surface] + TMEDA → [Al with 1 TMEDA]. With 1 TMEDA, 1 of the surface's own F has gone to a new site, and that state's energy includes this, on which the methods can differ much. TMEDA is tetramethylethylenediamine.", "r²SCAN+rVV10": -3.01, "HSE06-D3(BJ)": -2.67, "rev-vdW-DF2": -2.49, "RPBE": -0.26, "ωB97M-V": -3.02}, {"member": "α-AlF₃(01-12) with one added AlF₃ unit", "note": "[surface] + TMEDA → [Al with 1 TMEDA]. With 1 TMEDA, the Al atom has moved 2.1 Å from its site. TMEDA is tetramethylethylenediamine.", "r²SCAN+rVV10": -2.77, "HSE06-D3(BJ)": -2.63, "rev-vdW-DF2": -2.59, "RPBE": -1.43, "ωB97M-V": -2.82}, {"member": "α-AlF₃(11-20)", "note": "[surface] + TMEDA → [Al with 1 TMEDA]. TMEDA is tetramethylethylenediamine.", "r²SCAN+rVV10": -3.15, "HSE06-D3(BJ)": -2.89, "rev-vdW-DF2": -2.68, "RPBE": -0.84, "ωB97M-V": -3.14}], "agreement": {"margin": 0.03, "all methods but RPBE": {"on_each_member's_sign": {"agree": 5, "disagree": 0}, "on_each_pair's_order": {"agree": 7, "disagree": 2, "too_close_to_tell": 1}}, "all methods": {"on_each_member's_sign": {"agree": 5, "disagree": 0}, "on_each_pair's_order": {"agree": 4, "disagree": 5, "too_close_to_tell": 1}}, "HSE06-D3(BJ) against r²SCAN+rVV10": {"on_each_member's_sign": {"agree": 5, "disagree": 0}, "on_each_pair's_order": {"agree": 9, "disagree": 0, "too_close_to_tell": 1}, "mean_difference": 0.248, "mean_absolute_difference_as_percent_of_the_mean_size": 8.6, "mean_absolute_difference_in_changes_between_members_as_percent_of_their_mean_size": 36.0}, "rev-vdW-DF2 against r²SCAN+rVV10": {"on_each_member's_sign": {"agree": 5, "disagree": 0}, "on_each_pair's_order": {"agree": 7, "disagree": 2, "too_close_to_tell": 1}, "mean_difference": 0.396, "mean_absolute_difference_as_percent_of_the_mean_size": 13.7, "mean_absolute_difference_in_changes_between_members_as_percent_of_their_mean_size": 56.5}, "ωB97M-V against r²SCAN+rVV10": {"on_each_member's_sign": {"agree": 5, "disagree": 0}, "on_each_pair's_order": {"agree": 9, "disagree": 0, "too_close_to_tell": 1}, "mean_difference": -0.022, "mean_absolute_difference_as_percent_of_the_mean_size": 0.9, "mean_absolute_difference_in_changes_between_members_as_percent_of_their_mean_size": 11.8}, "RPBE against r²SCAN+rVV10": {"on_each_member's_sign": {"agree": 5, "disagree": 0}, "on_each_pair's_order": {"agree": 4, "disagree": 5, "too_close_to_tell": 1}, "mean_difference": 2.18, "mean_absolute_difference_as_percent_of_the_mean_size": 75.7, "mean_absolute_difference_in_changes_between_members_as_percent_of_their_mean_size": 238.5}}}, {"quantity": "the energy for the atom to leave with its ligands, in eV", "methods_and_checks": ["A model of a step in thermal atomic layer etching. Materials and reagents are varied systematically, so this pair needn't be a known or workable etch. Each value is the energy of its equation's right side less the left, so a large positive one is a very unfavourable step. What isn't in square brackets is a gas. Each gas is the one written molecule, though some would condense or form dimers, as those of Al and Ga do strongly. Plane-wave PAW DFT, with no zero-point terms. Learned potentials proposed the structures, r²SCAN+rVV10 converged them, and any other method is a single point on those. RPBE has no dispersion term, so can put a state that dispersion binds, as it does a large adsorbed molecule, far too high. This sort of step hasn't been checked against measurements on surfaces. With two or more ligands on the atom, one search alone can miss a far lower form. "], "members": [{"member": "amorphous AlF₃", "note": "[Al with 1 TMEDA] → [vacancy] + AlF₃(TMEDA). With 1 TMEDA, 1 of the surface's own F has gone to a new site, and that state's energy includes this, on which the methods can differ much. By a learned potential, the surface with 1 TMEDA on its Al atom is metastable by about 0.2 eV. Its own record lists a doubt.", "r²SCAN+rVV10": 4.56, "HSE06-D3(BJ)": 4.13, "rev-vdW-DF2": 3.88, "RPBE": 1.82, "ωB97M-V": 4.48}, {"member": "α-AlF₃(01-12) at its fivefold site", "note": "[Al with 1 TMEDA] → [vacancy] + AlF₃(TMEDA). With 1 TMEDA, 1 of the surface's own F has gone to a new site, and that state's energy includes this, on which the methods can differ much. In r²SCAN+rVV10 the vacancy can heal by 0.7 eV.", "r²SCAN+rVV10": 6.4, "HSE06-D3(BJ)": 5.79, "rev-vdW-DF2": 5.26, "RPBE": 2.18, "ωB97M-V": 6.24}, {"member": "α-AlF₃(01-12) at its sixfold site", "note": "[Al with 1 TMEDA] → [vacancy] + AlF₃(TMEDA). With 1 TMEDA, 1 of the surface's own F has gone to a new site, and that state's energy includes this, on which the methods can differ much. In r²SCAN+rVV10 the vacancy can heal by 0.8 eV.", "r²SCAN+rVV10": 6.47, "HSE06-D3(BJ)": 5.86, "rev-vdW-DF2": 5.32, "RPBE": 2.26, "ωB97M-V": 6.3}, {"member": "α-AlF₃(01-12) with one added AlF₃ unit", "note": "[Al with 1 TMEDA] → [vacancy] + AlF₃(TMEDA). With 1 TMEDA, the Al atom has moved 2.1 Å from its site.", "r²SCAN+rVV10": 3.98, "HSE06-D3(BJ)": 3.71, "rev-vdW-DF2": 3.45, "RPBE": 1.93, "ωB97M-V": 3.9}, {"member": "α-AlF₃(11-20)", "note": "[Al with 1 TMEDA] → [vacancy] + AlF₃(TMEDA). In r²SCAN+rVV10 the vacancy can heal by 0.9 eV.", "r²SCAN+rVV10": 5.13, "HSE06-D3(BJ)": 4.68, "rev-vdW-DF2": 4.21, "RPBE": 1.75, "ωB97M-V": 4.96}], "agreement": {"margin": 0.03, "all methods but RPBE": {"on_each_member's_sign": {"agree": 5, "disagree": 0}, "on_each_pair's_order": {"agree": 10, "disagree": 0}}, "all methods": {"on_each_member's_sign": {"agree": 5, "disagree": 0}, "on_each_pair's_order": {"agree": 7, "disagree": 3}}, "HSE06-D3(BJ) against r²SCAN+rVV10": {"on_each_member's_sign": {"agree": 5, "disagree": 0}, "on_each_pair's_order": {"agree": 10, "disagree": 0}, "mean_difference": -0.474, "mean_absolute_difference_as_percent_of_the_mean_size": 8.9, "mean_absolute_difference_in_changes_between_members_as_percent_of_their_mean_size": 12.6}, "rev-vdW-DF2 against r²SCAN+rVV10": {"on_each_member's_sign": {"agree": 5, "disagree": 0}, "on_each_pair's_order": {"agree": 10, "disagree": 0}, "mean_difference": -0.884, "mean_absolute_difference_as_percent_of_the_mean_size": 16.7, "mean_absolute_difference_in_changes_between_members_as_percent_of_their_mean_size": 24.9}, "ωB97M-V against r²SCAN+rVV10": {"on_each_member's_sign": {"agree": 5, "disagree": 0}, "on_each_pair's_order": {"agree": 10, "disagree": 0}, "mean_difference": -0.132, "mean_absolute_difference_as_percent_of_the_mean_size": 2.5, "mean_absolute_difference_in_changes_between_members_as_percent_of_their_mean_size": 4.0}, "RPBE against r²SCAN+rVV10": {"on_each_member's_sign": {"agree": 5, "disagree": 0}, "on_each_pair's_order": {"agree": 7, "disagree": 3}, "mean_difference": -3.32, "mean_absolute_difference_as_percent_of_the_mean_size": 62.5, "mean_absolute_difference_in_changes_between_members_as_percent_of_their_mean_size": 85.2}}}, {"quantity": "the energy of the whole removal from this site, in eV", "methods_and_checks": ["A model of a step in thermal atomic layer etching. Materials and reagents are varied systematically, so this pair needn't be a known or workable etch. Each value is the energy of its equation's right side less the left, so a large positive one is a very unfavourable step. What isn't in square brackets is a gas. Each gas is the one written molecule, though some would condense or form dimers, as those of Al and Ga do strongly. Plane-wave PAW DFT, with no zero-point terms. Learned potentials proposed the structures, r²SCAN+rVV10 converged them, and any other method is a single point on those. RPBE has no dispersion term, so can put a state that dispersion binds, as it does a large adsorbed molecule, far too high. This sort of step hasn't been checked against measurements on surfaces. With two or more ligands on the atom, one search alone can miss a far lower form. "], "members": [{"member": "amorphous AlF₃", "note": "[surface] + TMEDA → [vacancy] + AlF₃(TMEDA). Its own record lists a doubt.", "r²SCAN+rVV10": 2.08, "HSE06-D3(BJ)": 1.82, "rev-vdW-DF2": 1.69, "RPBE": 1.11, "ωB97M-V": 1.96}, {"member": "α-AlF₃(01-12) at its fivefold site", "note": "[surface] + TMEDA → [vacancy] + AlF₃(TMEDA). In r²SCAN+rVV10 the vacancy can heal by 0.7 eV.", "r²SCAN+rVV10": 3.39, "HSE06-D3(BJ)": 3.12, "rev-vdW-DF2": 2.77, "RPBE": 1.91, "ωB97M-V": 3.22}, {"member": "α-AlF₃(01-12) at its sixfold site", "note": "[surface] + TMEDA → [vacancy] + AlF₃(TMEDA). In r²SCAN+rVV10 the vacancy can heal by 0.8 eV.", "r²SCAN+rVV10": 3.45, "HSE06-D3(BJ)": 3.19, "rev-vdW-DF2": 2.82, "RPBE": 2.0, "ωB97M-V": 3.28}, {"member": "α-AlF₃(01-12) with one added AlF₃ unit", "note": "[surface] + TMEDA → [vacancy] + AlF₃(TMEDA).", "r²SCAN+rVV10": 1.21, "HSE06-D3(BJ)": 1.08, "rev-vdW-DF2": 0.86, "RPBE": 0.49, "ωB97M-V": 1.08}, {"member": "α-AlF₃(11-20)", "note": "[surface] + TMEDA → [vacancy] + AlF₃(TMEDA). In r²SCAN+rVV10 the vacancy can heal by 0.9 eV.", "r²SCAN+rVV10": 1.97, "HSE06-D3(BJ)": 1.79, "rev-vdW-DF2": 1.53, "RPBE": 0.91, "ωB97M-V": 1.81}], "agreement": {"margin": 0.03, "all methods but RPBE": {"on_each_member's_sign": {"agree": 5, "disagree": 0}, "on_each_pair's_order": {"agree": 9, "disagree": 0, "too_close_to_tell": 1}}, "all methods": {"on_each_member's_sign": {"agree": 5, "disagree": 0}, "on_each_pair's_order": {"agree": 9, "disagree": 0, "too_close_to_tell": 1}}, "HSE06-D3(BJ) against r²SCAN+rVV10": {"on_each_member's_sign": {"agree": 5, "disagree": 0}, "on_each_pair's_order": {"agree": 9, "disagree": 0, "too_close_to_tell": 1}, "mean_difference": -0.22, "mean_absolute_difference_as_percent_of_the_mean_size": 9.1, "mean_absolute_difference_in_changes_between_members_as_percent_of_their_mean_size": 6.1}, "rev-vdW-DF2 against r²SCAN+rVV10": {"on_each_member's_sign": {"agree": 5, "disagree": 0}, "on_each_pair's_order": {"agree": 10, "disagree": 0}, "mean_difference": -0.486, "mean_absolute_difference_as_percent_of_the_mean_size": 20.1, "mean_absolute_difference_in_changes_between_members_as_percent_of_their_mean_size": 13.4}, "ωB97M-V against r²SCAN+rVV10": {"on_each_member's_sign": {"agree": 5, "disagree": 0}, "on_each_pair's_order": {"agree": 10, "disagree": 0}, "mean_difference": -0.15, "mean_absolute_difference_as_percent_of_the_mean_size": 6.2, "mean_absolute_difference_in_changes_between_members_as_percent_of_their_mean_size": 2.4}, "RPBE against r²SCAN+rVV10": {"on_each_member's_sign": {"agree": 5, "disagree": 0}, "on_each_pair's_order": {"agree": 10, "disagree": 0}, "mean_difference": -1.14, "mean_absolute_difference_as_percent_of_the_mean_size": 46.9, "mean_absolute_difference_in_changes_between_members_as_percent_of_their_mean_size": 33.9}}}]}